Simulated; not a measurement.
{"film": "amorphous In–Zn oxide (In:Zn = 1:1)", "defect": "one F in place of an O", "series": "F atoms in place of O in amorphous In–Zn oxide (In:Zn = 1:1), from site to site", "method": "Plane-wave PAW DFT in our DFT code, at the one k-point (¼, ¼, ¼) and at the film's own fixed lattice. r²SCAN found the structures, with the middle of a smooth cutoff at 330 eV in the searches and then at 540 eV. HSE06, DD-PBE0 and HISS are single points at those structures, at 510 eV. DD-PBE0 has 1/ε∞ = 0.248 of exact exchange, by the film's calculated ε∞, and HISS is a double range-separated hybrid. An even number of electrons was relaxed without spin, and then tested for a lower magnetic state in r²SCAN, but not in the hybrids. \"HSE06, relaxed\" is no single point, but has each structure converged again in HSE06. At each charge DFT relaxed starting structures about the site. Where a first round of those gave a form of the wanted sort, with an even number of electrons, a learned potential proposed more. The lowest form of that sort was taken, which needn't be the lowest in the cell. Where hops were searched, it then settled, step by step, into any lower minimum that it reaches with its charge kept, either over less than 0.2 eV or, if that minimum is no hop away, by a way no higher than its lowest hop. The film wasn't annealed about it. At +1 it's the ion F⁻ at the chosen O's site, or within 2.5 Å of it. At −1, r²SCAN searched for a form that traps two further electrons on metals, of which one lies within 4.2 Å of that site or of the ion. Where there is none, or the level (+1/−1) lies over the conduction edge, it's a shallow donor as far as this search shows, and any such trap is at most metastable. Its starts had the ion at or beside its site, so that form and level are for an ion that has had no time to diffuse away. Parting into a neutral vacancy and a distant ion is often lower, and is estimated apart, where both were calculated. That adds the vacancy's formation energy to that of the added ion that is its cell's lowest in r²SCAN, with no interaction or barrier. Charge 0 wasn't searched, since all three traps of one electron that we tested gave it to the band in a larger cell. A hop moves the defect by over 1.5 Å, or changes which anions are bonded to each other. It keeps its charge all the way, and in r²SCAN has a barrier back of at least 0.15 eV. Ways on which the charge leaves for a band weren't aimed at, and don't count. A move of under 2.5 Å counts only if the ion both loses a metal and gains one. Changing places with an O was hardly searched. A hop may only cross the void that it's in, and leaving that can take several times as much, so the lowest doesn't show how mobile it is. Its hops were aimed at places between the film's atoms. Most leave its own site vacant, though an O may move in. Those by way of a second vacancy, which may be far lower, weren't searched. A hop's barrier is r²SCAN's highest saddle over the start, with no zero-point energy or correction for images. Where it has several, those within 0.1 eV of that one were tested too, and some lower ones, as where its prefactor is large. Its rate adds the waiting time over any of them that lengthens the wait by a quarter or more in some method. An untested one may still be the slowest. A rate is along that one way, and counts no time in any minimum but the start. A hop's end may fall further. A single hop may be undone, so these aren't the activation energies of diffusion. Climbing-image nudged elastic bands (NEBs) ran towards the likeliest neighbouring minima. A saddle was sought at each hump, and any that converged was relaxed down both sides, until saddles, or NEBs with no hump, joined the two ends, or a few rounds had run. The lowest hops found are given, with each sort of end in turn. Rates are from harmonic transition-state theory with quantum modes and no thermal expansion, times Skodje and Truhlar's tunnelling factor for a parabolic barrier. A prefactor is one saddle's rate divided by exp(−barrier/kT), so it includes the zero-point energy, which the barrier leaves out. Every method's rate has r²SCAN's prefactor, in which any other mode within 15 cm⁻¹ of zero counts as 15. The modes are the whole cell's, at the lower cutoff. Structures and charges are r²SCAN's. A way that was still unjoined after a few rounds of NEBs was dropped, unless those put it under every joined hop, in which case more were run. In, Ga and Zn count as bonded to O, F or N within 2.65, 2.35 and 2.5 Å, and to Cl within 0.35 more. Two anions are bonded within 2.1 Å, or 2.3 with Cl. A metal's count of O leaves out an added O₂. Its bond to O is broken or made if it passes that length by 0.15 Å on both sides.", "film's_making": "The film is modelled by 7 cubic, periodic and stoichiometric cells of 162 atoms, with no surface and no hydrogen of their own. A learned potential cooled each from a melt, at 10 K/ps from 1,900 to 700 K, at no pressure. 5 more of this film's cells were dropped for beginning to crystallise. r²SCAN relaxed the cells to zero pressure, though a cube keeps a shear stress of about 1 GPa, and aged them: it put a vacancy (neutral, and +2) or a proton at each O, or a hydride beside each metal atom, relaxed, undid that and relaxed again, and kept any form that was over 0.04 eV lower with no O–O or metal–metal bond. A wider search can still find lower ones. A sputtered or ALD film isn't made so, and its structure may differ.", "known_errors": "At 14 sites of seven such defects in two compositions, r²SCAN's search was repeated with about twice the starts and paths. Two, of F and Cl in an O's place, found lower starts and hadn't ended. Of the others' 14 lowest barriers, eight stayed within 0.05 eV, and six fell, by 3 to 23%, so a lower hop is often missed. Converged again in cells four times as large, in r²SCAN at the lower cutoff, 13 barriers moved by 0.06 eV (root mean square; 4% of their mean), and one of them by about 20%. Another, which moves 26 atoms, didn't converge there. At the same structures, 94 r²SCAN barriers, none of them O₂'s, differed in VASP by 0.05 eV (root mean square; 4% of their mean), and the oxide ion's by 9%. Against the RPA at the same structures, 131 barriers of F, Cl, N₂ and the oxide ion differed by 8% in r²SCAN, 4% in HSE06, 5% in DD-PBE0 and 14% in HISS (root mean squares, over their mean of 1.3 eV). These defects' prefactors weren't tested, and nor was the harmonic approximation.", "lab_check": "We know of no measured barrier or rate that is surely this defect's, so these values are unchecked.", "cell": {"atoms": "In36 Zn36 O90", "side_Å": 12.78, "film's_density_g/cm³": 6.32}, "site": "cell 6, site 82 (In3), an O that was chosen at random, apart from its cell's others, though its defect then led to a lower form of the cell", "charges": [{"charge": "+1", "start": {"it_is": "a fluoride ion", "its_anions": [{"atom": "F", "its_metals_(and_how_many_O_each_has)": "In at 2.16 Å (5 O), In at 2.17 Å (5 O)", "Bader_charge_e": -0.8}]}, "search": "54 relaxations at neighbouring places, 45 NEBs and 40 saddles, some of which may be the same", "hops": [{"hop": "F moves to another place", "its_move_Å": 3.02, "its_metals": {"kept": "none", "lost": "In2", "gained": "InZn2"}, "from_its_site_at_the_start_and_the_end_Å": [0.6, 3.1], "an_O_ends_within_1_Å_of_where_it_was": false, "saddles_on_the_way": 3, "film's_change": {"furthest_move": "F by 3.02 Å", "move_over_0.5_Å": "1 F, 7 O, 1 Zn and 1 In", "bonds_broken": "5 In–O and 3 Zn–O", "bonds_made": "3 In–O and 4 Zn–O"}, "saddle": {"its_unstable_mode_moves_most": "F", "its_anions": [{"atom": "F", "its_metals_(and_how_many_O_each_has)": "Zn at 1.96 Å (3 O), In at 2.18 Å (4 O)", "Bader_charge_e": -0.8}], "atoms_within_3.5_Å_of_the_moving_F_xyz": "F 0.00 0.00 0.00; Zn 0.66 -1.27 1.34; In 1.48 0.95 -1.28; O -0.38 1.69 -1.93; O -2.50 -0.44 -0.58; O 2.59 0.22 0.35; Zn -1.58 -2.12 -0.22; O -1.14 -2.10 1.72; O 1.16 -0.28 2.86; In -1.90 0.16 -2.45; O 1.66 -2.72 0.56; O 1.54 -0.33 -2.88; In -1.06 3.20 -0.56; O -0.47 -2.92 -1.76", "imaginary_wavenumber_cm⁻¹": 102}, "end": {"it_is": "a fluoride ion", "its_anions": [{"atom": "F", "its_metals_(and_how_many_O_each_has)": "Zn at 2.07 Å (4 O), Zn at 2.26 Å (4 O), In at 2.26 Å (4 O)", "Bader_charge_e": -0.81}]}, "end_over_the_start_eV": {"r²SCAN": 1.43, "HSE06": 1.48, "DD-PBE0": 1.47, "HISS": 1.53, "HSE06, relaxed": 1.46}, "barrier_eV": {"r²SCAN": 1.65, "HSE06": 1.69, "DD-PBE0": 1.68, "HISS": 1.72, "HSE06, relaxed": 1.65}, "barrier's_range_across_methods": {"eV": 0.07, "percent_of_their_mean": 4}, "zero-point_change_eV": 0.01, "rates": {"100 °C": {"prefactor_THz": 73.0, "log10_of_the_rate_per_second": {"r²SCAN": -8.4, "HSE06": -8.9, "DD-PBE0": -8.8, "HISS": -9.3, "HSE06, relaxed": -8.5}, "range_in_decades": 0.9}, "250 °C": {"prefactor_THz": 82.0, "log10_of_the_rate_per_second": {"r²SCAN": -2.0, "HSE06": -2.3, "DD-PBE0": -2.3, "HISS": -2.6, "HSE06, relaxed": -2.0}, "range_in_decades": 0.6}, "400 °C": {"prefactor_THz": 86.0, "log10_of_the_rate_per_second": {"r²SCAN": 1.6, "HSE06": 1.3, "DD-PBE0": 1.4, "HISS": 1.1, "HSE06, relaxed": 1.6}, "range_in_decades": 0.5}}}], "barriers_of_the_other_hops_that_were_found,_in_r²SCAN_at_the_lower_cutoff_eV": [1.93, 2.09, 2.27, 2.5, 2.59, 2.75, 3.07, 3.59, 4.06], "notes": ["While its hops were searched, it settled 0.33 eV under the first search's lowest form, in r²SCAN, and they start from there."]}], "note_on_the_runs": "A run of rough relaxations has up to four, with the time of all and the steps of the longest.", "run_times": ["rough r²SCAN relaxations of a search, in our DFT code, 35 runs (162 atoms): 202 to 1,816 s each on 4 vCPUs (AMD EPYC, Intel Xeon).", "rough r²SCAN bands, with their saddles and descents, in our DFT code, 102 runs (162 atoms): 169 to 7,260 s each on 4 vCPUs (AMD EPYC, Intel Xeon).", "r²SCAN saddle search and single point, in our DFT code (162 atoms): 552 s on 8 vCPUs (Intel Xeon).", "single points in HSE06, DD-PBE0, HISS, with the search for lower states, in our DFT code, 2 runs (162 atoms): 38 to 40 s each on one H100.", "HSE06 saddle search and single point, in our DFT code (162 atoms): 51 s on one H100.", "r²SCAN relaxation and single point, in our DFT code (162 atoms): 350 s on 8 vCPUs (Intel Xeon).", "HSE06 relaxation and single point, in our DFT code (162 atoms): 22 s on one H100.", "the whole cell's rough r²SCAN force constants, by finite differences, in our DFT code, 2 runs (162 atoms): 196 to 212 s each on one H100."]}